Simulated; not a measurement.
{"material": "R-3m GaGeTe(0001) on Cmcm Ta₃N₅(001)", "family": "junctions of semiconductors and insulators", "design": {"substrate": "Ta3N5", "film": "GaGeTe", "fit": 1}, "method": "One abrupt interface between two stoichiometric slabs in vacuum, at 0 K, with the film strained to the substrate. Indices are on the axes of each space group's standard setting. Each crystal was relaxed beforehand in r²SCAN+rVV10 in VASP. The learned potential PET-MAD ranked its faces and endings, and with D3 chose the arrangement, and but for magnetic metals and some other magnets set the film's thinning and inner displacements and each slab's far face, which DFT holds as they are. r²SCAN+rVV10 in our DFT code (PAW, 480 eV, dipole correction) relaxed up to 6 Å on each side of the interface, and the same atoms of each slab alone, for up to three pairs of endings. The values are those of the pair with the highest work of separation less the cost of its two cuts, which is the potential's less what the bare slabs gain in DFT. Band edges are those of the unstrained bulk crystals in HSE06, plus any spin–orbit shift from r²SCAN in VASP, lined up by the atoms' potentials in each slab's middle, and followed to the interface along any field there.", "check_against_measurements": {"summary": "The valence offsets were compared with published measurements on 103 pairs, whatever face was measured, and the conduction offsets on 40, many of them derived from measured gaps. They were 0.91 and 0.93 eV off (root mean square). Half of the valence offsets were within 0.38 eV, but 19 missed by over 1 eV, and the worst by 3.9 eV. Sorted afterwards, those with a face that is said to be made neutral by a partly filled plane, or with a warning of a field, did no better than predicting no change, and those with a gap of over 6 eV were about 1.2 eV off. The work and the dipole are unchecked. About a fifth of the library was added after this comparison: most of its magnets, ordered alloys and semimetals, every crystal of over 24 atoms, and those with Pr, Nd or a noble gas.", "properties": {"valence offset": {"bar": "missed, with a mean error in a change of 0.92 eV, against a bar of 0.35 and 1.76 for predicting no change", "least_change_taken_as_resolved": "0.95 eV"}, "conduction offset": {"bar": "missed, with a mean error in a change of 0.70 eV, against a bar of 0.35 and 1.42 for predicting no change", "least_change_taken_as_resolved": "0.95 eV"}}}, "known_limit": "Our DFT code often warns that a k-mesh, which is shifted off Γ, lacks the crystal's symmetry. For 107 bulk crystals with that warning, the HSE06 gaps were within 0.1 eV of VASP's. Its effect on the slabs is untested.", "warnings": ["Spin–orbit coupling may close or invert GaGeTe's gap, which these edges don't allow for, so they may be out by a few tenths of an eV.", "Nothing tests how far the two crystals would react in time, or whether this interface could be grown. Other faces, endings or oxygen contents can give very different values."], "substrate": {"formula": "Ta3N5", "space_group": "Cmcm", "lattice_lengths_A": [3.874, 10.24, 10.272], "face": "(001)", "cells_in_the_ending": 1, "outer_planes_before_relaxing": "TaN, N at 0.6 Å, TaN at 2.0 Å", "on_the_relaxed_bare_face": "each element's outermost atom lies at a depth of 0.0 Å for N and 0.2 Å for Ta", "hse06_gap_eV": 2.24, "r2scan_rvv10_gap_without_spin_orbit_coupling_eV": 1.58, "spin_orbit_coupling_included": true, "bare_ionisation_energy_eV": 5.39, "bare_electron_affinity_eV": 3.15}, "film": {"formula": "GaGeTe", "space_group": "R-3m", "lattice_lengths_A": [4.054, 4.054, 35.182], "face": "(0001)", "cells_in_the_ending": 1, "outer_planes_before_relaxing": "Te, Ga at 1.3 Å", "on_the_relaxed_bare_face": "each element's outermost atom lies at a depth of 0.0 Å for Te, 1.3 Å for Ga and 3.7 Å for Ge", "note": "The lattice lengths are the unstrained crystal's, and the bare levels the strained film's.", "hse06_gap_eV": 0.8, "r2scan_rvv10_gap_without_spin_orbit_coupling_eV": 0.51, "spin_orbit_coupling_included": true, "bare_ionisation_energy_eV": 4.48, "bare_electron_affinity_eV": 3.68}, "fit": "6 cells of GaGeTe(0001) on 4 of Ta₃N₅(001), with [1-210] along [100], in 79.3 Å² and 232 atoms; the film is strained by −2.8% and −4.4% in the plane and +2.2% along its normal", "values": {"valence_offset_eV": 0.4, "conduction_offset_eV": -1.03, "work_of_separation_J_per_m2": 0.45, "shortest_distance_across_A": 3.12, "interface_dipole_eV": -0.51, "alignment": "straddling (type I), with the lower conduction edge in GaGeTe and the higher valence edge in GaGeTe"}, "standard_errors": {}, "definitions": {"valence_offset_eV": "The film's valence edge less the substrate's.", "conduction_offset_eV": "The film's conduction edge less the substrate's.", "work_of_separation_J_per_m2": "The energy to part the interface into two relaxed slabs, with the film still strained.", "shortest_distance_across_A": "The shortest distance between an atom of the substrate and one of the film.", "interface_dipole_eV": "How far joining raises the film's levels against the substrate's, from where a common vacuum level puts them."}, "search": ["the learned potential PET-MAD, with D3's dispersion, relaxed 32 placings, and has a work of separation of 0.54 J/m² for this one", "Ta₃N₅ ends, before relaxing and in one cell of its face, in TaN, N at 0.6 Å, TaN at 2.0 Å", "GaGeTe ends, before relaxing and in one cell of its face, in Te, Ga at 1.3 Å"], "other_endings": [], "bonding": "shortest distance across 3.12 Å (Te–Ta, the film's atom first); contacts within 1.17 times their covalent radii and 0.7 Å of both atoms' shortest: Te–Ta 7.6 per nm² at 3.12–3.56 Å", "structure": {"cell_A": [[3.874, 0.0, 0.0], [0.0, 20.481, 0.0], [0.0, 0.0, 61.44]], "symbols": "Ta N N Ta N N N Ta Ta N N Ta N N N Ta Ta N N Ta N N N Ta Ta N N Ta N N N Ta Ta N N Ta N N N Ta Ta N N Ta N N N Ta Ta N N Ta N N N Ta Ta N N Ta N N N Ta Ta N N Ta N N N Ta Ta N N Ta N N N Ta Ta N N Ta N N N Ta Ta N N Ta N N N Ta Ta N N Ta N N N Ta Ta N N Ta N N N Ta Ta N N Ta N N N Ta Ta N N Ta N N N Ta Ta N N Ta N N N Ta Ta N N Ta N N N Ta Ta N N Ta N N N Ta Ta N N Ta N N N Ta Te Ga Ge Ge Ga Te Te Ga Ge Ge Ga Te Te Ga Ge Ge Ga Te Te Ga Ge Ge Ga Te Te Ga Ge Ge Ga Te Te Ga Ge Ge Ga Te Te Ga Ge Ge Ga Te Te Ga Ge Ge Ga Te Te Ga Ge Ge Ga Te Te Ga Ge Ge Ga Te Te Ga Ge Ge Ga Te Te Ga Ge Ge Ga Te", "substrate_atoms": 160, "positions_from_the_learned_potential_A": [[3.87, 11.7, 7.2], [1.93, 12.26, 6.94], [1.94, 15.06, 7.66], [1.94, 13.48, 8.76], [3.87, 12.75, 8.87], [1.94, 14.9, 10.27], [1.94, 12.23, 10.67], [0.0, 11.62, 10.87], [1.94, 13.99, 12.08], [0.0, 13.4, 12.22], [0.0, 10.72, 12.69], [0.0, 12.26, 14.04], [1.94, 12.93, 14.04], [0.0, 10.72, 15.38], [0.0, 13.4, 15.85], [1.94, 13.99, 15.99], [3.87, 11.61, 17.22], [1.94, 12.2, 17.36], [1.94, 14.88, 17.83], [1.94, 13.34, 19.17], [0.0, 12.67, 19.17], [1.94, 14.88, 20.52], [1.94, 12.2, 20.98], [3.87, 11.61, 21.12], [1.94, 13.99, 22.36], [0.0, 13.4, 22.5], [0.0, 10.72, 22.96], [0.0, 12.26, 24.31], [1.94, 12.93, 24.31], [0.0, 10.72, 25.65], [0.0, 13.4, 26.12], [1.94, 13.99, 26.26], [0.02, 11.61, 27.48], [1.96, 12.22, 27.65], [1.98, 14.9, 28.07], [2.0, 13.43, 29.56], [0.07, 12.71, 29.46], [1.9, 15.02, 30.66], [2.04, 12.24, 31.32], [0.09, 11.67, 31.17], [1.93, 16.82, 7.2], [3.87, 17.38, 6.94], [3.87, 20.18, 7.66], [3.87, 18.6, 8.76], [1.94, 17.87, 8.87], [0.0, 20.02, 10.27], [3.87, 17.35, 10.67], [1.94, 16.74, 10.87], [0.0, 19.11, 12.08], [1.94, 18.52, 12.22], [1.94, 15.84, 12.69], [1.94, 17.38, 14.04], [0.0, 18.05, 14.04], [1.94, 15.84, 15.38], [1.94, 18.52, 15.85], [0.0, 19.11, 15.99], [1.94, 16.73, 17.22], [0.0, 17.32, 17.36], [3.87, 20.0, 17.83], [3.87, 18.46, 19.17], [1.94, 17.79, 19.17], [3.87, 20.0, 20.52], [0.0, 17.32, 20.98], [1.94, 16.73, 21.12], [0.0, 19.11, 22.36], [1.94, 18.52, 22.5], [1.94, 15.84, 22.96], [1.94, 17.38, 24.31], [0.0, 18.05, 24.31], [1.94, 15.84, 25.65], [1.94, 18.52, 26.12], [0.0, 19.11, 26.26], [1.94, 16.74, 27.48], [3.87, 17.35, 27.67], [3.87, 20.01, 28.08], [3.85, 18.57, 29.59], [1.92, 17.84, 29.48], [3.8, 20.14, 30.74], [3.85, 17.32, 31.33], [1.92, 16.77, 31.16], [3.87, 1.46, 7.2], [1.93, 2.02, 6.94], [1.94, 4.82, 7.66], [1.94, 3.24, 8.76], [3.87, 2.51, 8.87], [1.94, 4.66, 10.27], [1.94, 1.99, 10.67], [0.0, 1.38, 10.87], [1.94, 3.75, 12.08], [0.0, 3.16, 12.22], [0.0, 0.48, 12.69], [0.0, 2.02, 14.04], [1.94, 2.69, 14.04], [0.0, 0.48, 15.38], [0.0, 3.16, 15.85], [1.94, 3.75, 15.99], [3.87, 1.37, 17.22], [1.94, 1.96, 17.36], [1.94, 4.64, 17.83], [1.94, 3.1, 19.17], [0.0, 2.43, 19.17], [1.94, 4.64, 20.52], [1.94, 1.96, 20.98], [3.87, 1.37, 21.12], [1.94, 3.75, 22.36], [0.0, 3.16, 22.5], [0.0, 0.48, 22.96], [0.0, 2.02, 24.31], [1.94, 2.69, 24.31], [0.0, 0.48, 25.65], [0.0, 3.16, 26.12], [1.94, 3.75, 26.26], [3.86, 1.37, 27.48], [1.91, 1.98, 27.65], [1.91, 4.66, 28.06], [1.88, 3.19, 29.56], [3.81, 2.47, 29.46], [1.96, 4.78, 30.66], [1.84, 2.0, 31.32], [3.79, 1.43, 31.17], [1.93, 6.58, 7.2], [3.87, 7.14, 6.94], [3.87, 9.94, 7.66], [3.87, 8.36, 8.76], [1.94, 7.63, 8.87], [0.0, 9.78, 10.27], [3.87, 7.11, 10.67], [1.94, 6.5, 10.87], [0.0, 8.87, 12.08], [1.94, 8.28, 12.22], [1.94, 5.6, 12.69], [1.94, 7.14, 14.04], [0.0, 7.81, 14.04], [1.94, 5.6, 15.38], [1.94, 8.28, 15.85], [0.0, 8.87, 15.99], [1.94, 6.49, 17.22], [0.0, 7.08, 17.36], [3.87, 9.76, 17.83], [3.87, 8.22, 19.17], [1.94, 7.55, 19.17], [3.87, 9.76, 20.52], [0.0, 7.08, 20.98], [1.94, 6.49, 21.12], [0.0, 8.87, 22.36], [1.94, 8.28, 22.5], [1.94, 5.6, 22.96], [1.94, 7.14, 24.31], [0.0, 7.81, 24.31], [1.94, 5.6, 25.65], [1.94, 8.28, 26.12], [0.0, 8.87, 26.26], [1.94, 6.5, 27.48], [0.0, 7.11, 27.67], [0.01, 9.77, 28.08], [0.03, 8.33, 29.59], [1.96, 7.6, 29.48], [0.07, 9.89, 30.74], [0.02, 7.08, 31.33], [1.96, 6.53, 31.16], [2.91, 19.65, 54.5], [0.97, 0.32, 53.17], [0.97, 0.33, 50.76], [2.91, 1.48, 49.88], [2.91, 1.47, 47.47], [0.97, 2.63, 46.14], [2.91, 1.45, 42.51], [0.97, 2.61, 41.18], [0.97, 2.61, 38.76], [0.99, 0.34, 37.91], [1.16, 0.29, 35.51], [3.13, 1.5, 34.23], [0.97, 2.58, 54.5], [2.91, 3.73, 53.17], [2.91, 3.74, 50.76], [0.97, 4.89, 49.88], [0.97, 4.89, 47.47], [2.91, 6.04, 46.14], [0.97, 4.87, 42.51], [2.91, 6.02, 41.18], [2.91, 6.02, 38.76], [2.91, 3.76, 37.88], [2.96, 3.82, 35.45], [1.04, 4.93, 34.08], [2.91, 5.99, 54.5], [0.97, 7.15, 53.17], [0.97, 7.16, 50.76], [2.91, 8.31, 49.88], [2.91, 8.3, 47.47], [0.97, 9.45, 46.14], [2.91, 8.28, 42.51], [0.97, 9.43, 41.18], [0.97, 9.43, 38.76], [0.96, 7.17, 37.87], [0.91, 7.19, 35.44], [2.83, 8.34, 34.09], [0.97, 9.41, 54.5], [2.91, 10.56, 53.17], [2.91, 10.57, 50.76], [0.97, 11.72, 49.88], [0.97, 11.71, 47.47], [2.91, 12.87, 46.14], [0.97, 11.69, 42.51], [2.91, 12.85, 41.18], [2.91, 12.85, 38.76], [2.89, 10.58, 37.91], [2.73, 10.53, 35.51], [0.76, 11.74, 34.23], [2.91, 12.82, 54.5], [0.97, 13.97, 53.17], [0.97, 13.98, 50.76], [2.91, 15.13, 49.88], [2.91, 15.13, 47.47], [0.97, 16.28, 46.14], [2.91, 15.11, 42.51], [0.97, 16.26, 41.18], [0.97, 16.26, 38.76], [0.96, 14.0, 37.88], [0.92, 14.07, 35.45], [2.84, 15.17, 34.08], [0.97, 16.23, 54.5], [2.91, 17.39, 53.17], [2.91, 17.4, 50.76], [0.97, 18.55, 49.88], [0.97, 18.54, 47.47], [2.91, 19.69, 46.14], [0.97, 18.52, 42.51], [2.91, 19.67, 41.18], [2.91, 19.67, 38.76], [2.91, 17.41, 37.87], [2.97, 17.43, 35.44], [1.06, 18.58, 34.09]], "relaxed_positions_A": [[3.87, 11.7, 7.2], [1.93, 12.26, 6.94], [1.94, 15.06, 7.66], [1.94, 13.48, 8.76], [3.87, 12.75, 8.87], [1.94, 14.9, 10.27], [1.94, 12.23, 10.67], [0.0, 11.62, 10.87], [1.94, 13.99, 12.08], [0.0, 13.4, 12.22], [0.0, 10.72, 12.69], [0.0, 12.26, 14.04], [1.94, 12.93, 14.04], [0.0, 10.72, 15.38], [0.0, 13.4, 15.85], [1.94, 13.99, 15.99], [3.87, 11.61, 17.22], [1.94, 12.2, 17.36], [1.94, 14.88, 17.83], [1.94, 13.34, 19.17], [0.0, 12.67, 19.17], [1.94, 14.88, 20.52], [1.94, 12.2, 20.98], [3.87, 11.61, 21.12], [1.94, 13.99, 22.36], [0.0, 13.4, 22.5], [0.0, 10.72, 22.96], [0.0, 12.26, 24.31], [1.94, 12.93, 24.31], [0.0, 10.72, 25.65], [0.0, 13.4, 26.12], [1.94, 13.99, 26.26], [0.02, 11.63, 27.46], [1.96, 12.21, 27.66], [1.97, 14.89, 28.07], [2.0, 13.46, 29.54], [0.06, 12.71, 29.46], [1.91, 15.01, 30.7], [2.04, 12.25, 31.32], [0.09, 11.68, 31.17], [1.93, 16.82, 7.2], [3.87, 17.38, 6.94], [3.87, 20.18, 7.66], [3.87, 18.6, 8.76], [1.94, 17.87, 8.87], [0.0, 20.02, 10.27], [3.87, 17.35, 10.67], [1.94, 16.74, 10.87], [0.0, 19.11, 12.08], [1.94, 18.52, 12.22], [1.94, 15.84, 12.69], [1.94, 17.38, 14.04], [0.0, 18.05, 14.04], [1.94, 15.84, 15.38], [1.94, 18.52, 15.85], [0.0, 19.11, 15.99], [1.94, 16.73, 17.22], [0.0, 17.32, 17.36], [3.87, 20.0, 17.83], [3.87, 18.46, 19.17], [1.94, 17.79, 19.17], [3.87, 20.0, 20.52], [0.0, 17.32, 20.98], [1.94, 16.73, 21.12], [0.0, 19.11, 22.36], [1.94, 18.52, 22.5], [1.94, 15.84, 22.96], [1.94, 17.38, 24.31], [0.0, 18.05, 24.31], [1.94, 15.84, 25.65], [1.94, 18.52, 26.12], [0.0, 19.11, 26.26], [1.94, 16.75, 27.46], [3.87, 17.34, 27.67], [3.87, 20.02, 28.08], [3.85, 18.61, 29.56], [1.92, 17.85, 29.48], [3.8, 20.13, 30.77], [3.85, 17.32, 31.34], [1.91, 16.78, 31.14], [3.87, 1.46, 7.2], [1.93, 2.02, 6.94], [1.94, 4.82, 7.66], [1.94, 3.24, 8.76], [3.87, 2.51, 8.87], [1.94, 4.66, 10.27], [1.94, 1.99, 10.67], [0.0, 1.38, 10.87], [1.94, 3.75, 12.08], [0.0, 3.16, 12.22], [0.0, 0.48, 12.69], [0.0, 2.02, 14.04], [1.94, 2.69, 14.04], [0.0, 0.48, 15.38], [0.0, 3.16, 15.85], [1.94, 3.75, 15.99], [3.87, 1.37, 17.22], [1.94, 1.96, 17.36], [1.94, 4.64, 17.83], [1.94, 3.1, 19.17], [0.0, 2.43, 19.17], [1.94, 4.64, 20.52], [1.94, 1.96, 20.98], [3.87, 1.37, 21.12], [1.94, 3.75, 22.36], [0.0, 3.16, 22.5], [0.0, 0.48, 22.96], [0.0, 2.02, 24.31], [1.94, 2.69, 24.31], [0.0, 0.48, 25.65], [0.0, 3.16, 26.12], [1.94, 3.75, 26.26], [3.85, 1.39, 27.46], [1.91, 1.97, 27.66], [1.9, 4.65, 28.07], [1.88, 3.22, 29.54], [3.81, 2.47, 29.46], [1.96, 4.77, 30.7], [1.83, 2.01, 31.32], [3.78, 1.44, 31.17], [1.93, 6.58, 7.2], [3.87, 7.14, 6.94], [3.87, 9.94, 7.66], [3.87, 8.36, 8.76], [1.94, 7.63, 8.87], [0.0, 9.78, 10.27], [3.87, 7.11, 10.67], [1.94, 6.5, 10.87], [0.0, 8.87, 12.08], [1.94, 8.28, 12.22], [1.94, 5.6, 12.69], [1.94, 7.14, 14.04], [0.0, 7.81, 14.04], [1.94, 5.6, 15.38], [1.94, 8.28, 15.85], [0.0, 8.87, 15.99], [1.94, 6.49, 17.22], [0.0, 7.08, 17.36], [3.87, 9.76, 17.83], [3.87, 8.22, 19.17], [1.94, 7.55, 19.17], [3.87, 9.76, 20.52], [0.0, 7.08, 20.98], [1.94, 6.49, 21.12], [0.0, 8.87, 22.36], [1.94, 8.28, 22.5], [1.94, 5.6, 22.96], [1.94, 7.14, 24.31], [0.0, 7.81, 24.31], [1.94, 5.6, 25.65], [1.94, 8.28, 26.12], [0.0, 8.87, 26.26], [1.94, 6.51, 27.46], [0.0, 7.1, 27.67], [0.01, 9.77, 28.08], [0.03, 8.37, 29.56], [1.96, 7.61, 29.48], [0.07, 9.89, 30.77], [0.03, 7.08, 31.34], [1.96, 6.54, 31.14], [2.91, 19.66, 54.47], [0.98, 0.34, 53.15], [0.97, 0.35, 50.73], [2.91, 1.5, 49.85], [2.91, 1.49, 47.44], [0.97, 2.64, 46.11], [2.91, 1.47, 42.48], [0.97, 2.62, 41.15], [0.97, 2.62, 38.73], [0.99, 0.36, 37.9], [1.16, 0.31, 35.5], [3.13, 1.51, 34.21], [0.98, 2.6, 54.47], [2.91, 3.75, 53.15], [2.91, 3.76, 50.73], [0.97, 4.91, 49.85], [0.97, 4.9, 47.44], [2.91, 6.05, 46.11], [0.97, 4.88, 42.48], [2.91, 6.04, 41.15], [2.91, 6.04, 38.73], [2.91, 3.78, 37.87], [2.96, 3.84, 35.44], [1.04, 4.95, 34.06], [2.91, 6.01, 54.47], [0.98, 7.16, 53.15], [0.97, 7.17, 50.73], [2.91, 8.32, 49.85], [2.91, 8.32, 47.44], [0.97, 9.47, 46.11], [2.91, 8.3, 42.48], [0.97, 9.45, 41.15], [0.97, 9.45, 38.73], [0.96, 7.19, 37.86], [0.91, 7.21, 35.42], [2.83, 8.37, 34.07], [0.98, 9.42, 54.47], [2.91, 10.58, 53.15], [2.91, 10.59, 50.73], [0.97, 11.74, 49.85], [0.97, 11.73, 47.44], [2.91, 12.88, 46.11], [0.97, 11.71, 42.48], [2.91, 12.86, 41.15], [2.91, 12.86, 38.73], [2.89, 10.6, 37.9], [2.72, 10.55, 35.5], [0.75, 11.75, 34.21], [2.91, 12.84, 54.47], [0.98, 13.99, 53.15], [0.97, 14.0, 50.73], [2.91, 15.15, 49.85], [2.91, 15.14, 47.44], [0.97, 16.3, 46.11], [2.91, 15.12, 42.48], [0.97, 16.28, 41.15], [0.97, 16.28, 38.73], [0.97, 14.02, 37.87], [0.92, 14.08, 35.44], [2.84, 15.19, 34.06], [0.98, 16.25, 54.47], [2.91, 17.4, 53.15], [2.91, 17.41, 50.73], [0.97, 18.56, 49.85], [0.97, 18.56, 47.44], [2.91, 19.71, 46.11], [0.97, 18.54, 42.48], [2.91, 19.69, 41.15], [2.91, 19.69, 38.73], [2.92, 17.43, 37.86], [2.97, 17.45, 35.42], [1.05, 18.61, 34.07]], "largest_force_eV_per_A": 0.059}, "run_times": ["structure search with the learned potential PET-MAD and D3 (232 atoms): 402 s on 16 vCPUs (AMD EPYC).", "r²SCAN+rVV10 potentials and edges of a bulk crystal in our DFT code, 2 runs (6 to 16 atoms): 5 to 6 s each on 16 vCPUs (AMD EPYC).", "HSE06 band edges of a bulk crystal in our DFT code, 2 runs (6 to 16 atoms): 13 to 15 s each on 16 vCPUs (AMD EPYC).", "r²SCAN+rVV10 relaxation of a slab in our DFT code, 3 runs (72 to 232 atoms): 223 to 1,902 s each on 16 vCPUs (AMD EPYC).", "r²SCAN+rVV10 single point of a slab in our DFT code (232 atoms): 918 s on 60 vCPUs (Intel Xeon).", "r²SCAN+rVV10 single point of a slab in our DFT code, 2 runs (72 to 160 atoms): 75 to 158 s each on 16 vCPUs (AMD EPYC)."]}